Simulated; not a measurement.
{"reaction": "WOCl4 + AlH(CH3)2 → WH(O)Cl3 + Al(CH3)2Cl", "what": "Exchange of ligands in the gas: Cl on W changes places with H on the Al of AlH(CH3)2.", "about": "One reaction of two uncharged molecules in the gas. The first is a precursor for atomic layer or chemical vapour deposition, a fragment of one or the product of its earlier exchanges, and the other a co-reactant, etchant, by-product or radical that it may meet. Such reactions run where doses overlap, and are only analogues of those on a surface. The reaction was listed by rule, so the same pair may react faster in another way, and its molecules may never have been made. Each is taken as a monomer, though some, such as BH3 and many of Al's, dimerise. Formulas show which atoms are joined, and no multiple bonds.", "method": {"program": "PySCF 2.15.1, in Gaussian basis sets with density fitting. Elements beyond Kr have scalar-relativistic core potentials, and lighter ones no relativity.", "search": "The learned potential OrbMol-v2 searched each molecule's shapes, conformers and spins. It sought the path from random guesses with the bonds half made, and by drawing the free molecules together, and followed each saddle down on both sides. Isomers of one complex are taken to interconvert freely.", "structures": "The lowest few forms of each molecule and the lowest path's saddles were relaxed in ωB97X-D3(BJ), in def2-TZVP with def2-SVP on C and H. So were that path's intermediates, and the reactants' complex and the deepest one where the potential binds them by over 34 kJ/mol, in one whole spin. That functional also gave the harmonic vibrations (by finite differences), the dipoles, the Mayer bond orders and the Hirshfeld charges, whose free atoms are spherical, spin-restricted Hartree–Fock ones. A structure that is marked as repeated is ωB97X-V's instead, as are its vibrations.", "energies": "Single points on those structures in def2-TZVPD, with no counterpoise correction. ωB97M-V is the main method, and each molecule has the spin that is lowest in it. Open shells are unrestricted, and so is a singlet saddle, pair's complex or molecule with a partly filled d shell, where ωB97X-D3(BJ) finds that lower. Those states were tested for stability only in that functional, from which the others start. The d⁰ molecules of Cr, Ru and Os were tested too, unless a doubt says otherwise, but are taken as open shells only where all four functionals prefer that by 8 kJ/mol or more, since exact exchange favours it. Other singlet molecules are restricted and untested. r²SCAN has no exact exchange, and usually puts barriers too low. Spin–orbit coupling is left out, but for the levels of free O, OH and halogen atoms, which are from separate first-order PBE0 runs in our DFT code.", "CCSD(T)": "On restricted Hartree–Fock orbitals with a frozen core, in def2-TZVPP, plus MP2's change on going to def2-QZVPP. It isn't extrapolated to a complete basis. Transition metals' outer s and p shells, and the d shells of Ga to Br and In to I, are correlated in these valence bases with no counterpoise correction, which overbinds their saddles and complexes (by up to 26 kJ/mol, or 39%, in a few tests in MP2).", "thermal_terms": "Ideal gases at 1 bar, of rigid rotors with unscaled harmonic vibrations, each in one conformer. The entropy of modes under about 100 cm⁻¹ is damped by Grimme's formula. All the methods share these terms.", "rates": "Transition-state theory from the free reactants over each saddle, with Eckart's tunnelling. That is in series with their meeting, as hard spheres 5 Å across, and with the products' parting, by detailed balance with such a meeting (or for a single product, with its falling apart at kT/h). They're forward rates, in the limit of high pressure, with any complex in a steady state. An error of 10 kJ/mol changes one eightfold at 300 °C. The shared entropies' error can be tenfold too, and isn't in the spread."}, "known_errors": ["Against measurements on small molecules, ωB97M-V missed three of our five marks. Its reaction enthalpies are off by 7 kJ/mol on average (8%) in 27 cases with no transition metal, which passed, and by 20 (24%) in 14 with one, which missed. Its 16 rates of abstraction are off threefold on average, which passed. Its 12 other rates are off twentyfold, and their changes between like cases by 106%, which missed. The worst are its only two of transition metals: Ti(NMe2)4 with NH3 is ten million times too slow, for no known reason, and Fe(CO)4 with H2, which changes spin, 20,000 times too fast. Its 20 activation energies are off by 7 kJ/mol (42%), which missed. In that order CCSD(T), which lacks that Ti case, is off by 6%, 16%, elevenfold, eightfold and 21%. Four more cases have no calculated rate. Nearly all the rates are of silanes and germanes, and none is of Mo, W, Ru, Rh or Ir, nor of an exchange between centres, a silylation, an addition to an oxo or a transfer of O.", "In 47 random cases with a rate, most of them small, a separate search from other random starts gave one over ten times higher in 1 (2%), by 300,000 times, and over ten times lower in 2.", "DFT refines only the potential's lowest saddle for a stage, unless that fails. "], "molecules": {"WOCl4": {"spin": "singlet", "reacting_bonds": ["W–Cl 2.28 Å, order 1.10"], "charges_e": ["W +0.69"], "dipole_D": 0.46, "symmetry_number": 4}, "AlH(CH3)2": {"spin": "singlet", "reacting_bonds": ["Al–H 1.59 Å, order 0.94"], "charges_e": ["Al +0.55"], "dipole_D": 0.75, "symmetry_number": 2}, "WH(O)Cl3": {"spin": "singlet", "reacting_bonds": ["W–H 1.69 Å, order 0.91"], "charges_e": ["W +0.64"], "dipole_D": 0.66, "symmetry_number": 1}, "Al(CH3)2Cl": {"spin": "singlet", "reacting_bonds": ["Al–Cl 2.11 Å, order 1.14"], "charges_e": ["Al +0.58"], "dipole_D": 2.18, "symmetry_number": 2}}, "reaction_enthalpy_at_298_K_kJ_mol": {"ωB97M-V": -102.0, "PW6B95-D3(BJ)": -92.2, "PBE0-D3(BJ)": -94.3, "r²SCAN-D4": -89.0, "CCSD(T)": -97.4, "range": "13.0 kJ/mol, 14% of their mean size", "signs": "agree"}, "of_which_zero_point_kJ_mol": 5.6, "reaction_entropy_at_298_K_J_mol_K": 18.3, "ωB97M-V_reaction_free_energy_at_1_bar_kJ_mol": {"100 °C": -108.9, "200 °C": -110.8, "300 °C": -112.6, "400 °C": -114.3}, "paths": [{"whole_spin": "singlet", "tries": 64, "path": "The lowest found. A lower one may exist.", "stages": [{"no_saddle_in_DFT": "On the potential the free reactants can fall together into an intermediate with both the old and the new bonds with no barrier. ωB97X-D3(BJ) single points at 24 places on that approach, from +2 to -137 kJ/mol over those molecules in their lowest spins, rise by 5 kJ/mol, so there may be a barrier of up to about that, but a search from their top found no saddle of this reaction."}, {"saddle_between": "an intermediate with both the old and the new bonds and the products' complex, by descents in DFT", "imaginary_mode_cm-1": "86i", "enthalpy_over_the_free_reactants_at_298_K_kJ_mol": {"ωB97M-V": -95.5, "PW6B95-D3(BJ)": -98.3, "PBE0-D3(BJ)": -97.7, "r²SCAN-D4": -95.5, "CCSD(T)": -96.0, "range": "2.8 kJ/mol, 3% of their mean size", "signs": "agree"}, "of_which_zero_point_kJ_mol": 9.7, "entropy_at_298_K_J_mol_K": -178.1, "parting": ["W–Cl 3.21 Å, order 0.18", "Al–H 1.86 Å, order 0.18"], "forming": ["W–H 1.75 Å, order 0.69", "Al–Cl 2.15 Å, order 0.96"], "charge_on_the_first_reactants_atoms_e": 0.03, "structure_Å": "W 0.00 0.00 0.00; Cl 2.11 -0.28 0.68; Cl -3.08 0.34 -0.83; Cl -0.03 2.23 0.39; Cl 0.00 -1.79 -1.38; O -1.00 -0.54 1.22; Al -1.95 1.08 -2.50; C -1.76 -0.13 -4.01; H -0.76 -0.05 -4.47; H -2.50 0.13 -4.79; H -1.93 -1.18 -3.73; C -1.79 3.02 -2.63; H -0.80 3.32 -3.00; H -2.54 3.41 -3.34; H -1.96 3.52 -1.66; H -0.40 0.69 -1.56"}], "lowest_complexes_found": [{"what": "the products' complex", "enthalpy_over_the_free_reactants_at_298_K_kJ_mol": {"ωB97M-V": -173.4, "PW6B95-D3(BJ)": -164.4, "PBE0-D3(BJ)": -162.7, "r²SCAN-D4": -152.2, "range": "21.2 kJ/mol, 13% of their mean size", "signs": "agree"}, "entropy_at_298_K_J_mol_K": -165.5, "parting": ["W–Cl 2.67 Å, order 0.42", "Al–H 3.29 Å, order 0.00"], "forming": ["W–H 1.69 Å, order 0.92", "Al–Cl 2.25 Å, order 0.70"], "other_bonds_between_the_two": ["Cl–Al 2.34 Å, order 0.54"], "charge_on_the_first_reactants_atoms_e": 0.01}, {"what": "the reactants' complex", "enthalpy_over_the_free_reactants_at_298_K_kJ_mol": {"ωB97M-V": -96.8, "PW6B95-D3(BJ)": -107.6, "PBE0-D3(BJ)": -105.6, "r²SCAN-D4": -110.7, "range": "13.9 kJ/mol, 13% of their mean size", "signs": "agree"}, "entropy_at_298_K_J_mol_K": -174.0, "parting": ["W–Cl 2.28 Å, order 1.17", "Al–H 1.83 Å, order 0.28"], "forming": ["W–H 1.83 Å, order 0.62", "Al–Cl 3.55 Å, order 0.00"], "other_bonds_between_the_two": ["W–Al 2.84 Å, order 0.20", "O–Al 1.87 Å, order 0.60"], "charge_on_the_first_reactants_atoms_e": -0.08}]}], "rates": {"°C": [100, 200, 300, 400], "log10_rate_constant_cm3_per_molecule_and_s": {"ωB97M-V": [-9.5, -9.5, -9.4, -9.4], "PW6B95-D3(BJ)": [-9.5, -9.5, -9.4, -9.4], "PBE0-D3(BJ)": [-9.5, -9.5, -9.4, -9.4], "r²SCAN-D4": [-9.5, -9.5, -9.4, -9.4], "CCSD(T)": [-9.5, -9.5, -9.4, -9.4], "range": [0.0, 0.0, 0.0, 0.0]}, "ωB97M-V_log10_chance_per_collision": [0.0, 0.0, 0.0, 0.0], "ωB97M-V_limited_at_300_°C_by": "the reactants' meeting, so this is only a ceiling, and the need to line up can make the real rate far lower", "ωB97M-V_tunnelling_factor_at_the_highest_saddle": [1.0, 1.0, 1.0, 1.0]}, "doubts": ["Some of these results are doubtful; see the notes after them."], "notes_on_the_results": {"doubts": ["A stage of the singlet path has no saddle in DFT, and its rate takes that stage to be no bottleneck.", "Its highest saddle lies below the free reactants in electronic energy, where transition-state theory overstates the rate."]}, "run_times": ["search over shapes, conformers and spins, with the learned potential OrbMol-v2, 4 runs (6 to 10 atoms): 15 to 28 s each on 4 vCPUs (AMD EPYC).", "ωB97X-D3(BJ) relaxations and vibrations, and single points in four functionals, in PySCF, 2 runs (6 atoms): 228 to 356 s each on 8 vCPUs (AMD EPYC).", "ωB97X-D3(BJ) relaxations and vibrations, and single points in four functionals, in PySCF, 2 runs (10 atoms): 106 to 141 s each on 4 vCPUs (AMD EPYC).", "search for a reaction's path, with the learned potential OrbMol-v2 (16 atoms): 396 s on 16 vCPUs (AMD EPYC).", "ωB97X-D3(BJ) single points along a path, and a saddle search from its top, in PySCF (16 atoms): 4,820 s on 16 vCPUs (AMD EPYC).", "ωB97X-D3(BJ) saddle search and vibrations, and single points in four functionals, in PySCF (16 atoms): 3,731 s on 16 vCPUs (AMD EPYC).", "ωB97X-D3(BJ) relaxation of a complex, its vibrations, and single points in four functionals, in PySCF, 3 runs (16 atoms): 1,075 to 1,285 s each on 16 vCPUs (AMD EPYC).", "ωB97X-V relaxation of a complex, its vibrations, and single points in four functionals, in PySCF (16 atoms): 2,529 s on 32 vCPUs (AMD EPYC).", "CCSD(T) in a triple-zeta basis, and MP2 in that and a quadruple-zeta one, in PySCF (16 atoms): 5,889 s on 32 vCPUs (AMD EPYC).", "CCSD(T) in a triple-zeta basis, and MP2 in that and a quadruple-zeta one, in PySCF, 3 runs (6 to 10 atoms): 167 to 892 s each on 8 vCPUs (AMD EPYC).", "CCSD(T) in a triple-zeta basis, and MP2 in that and a quadruple-zeta one, in PySCF (10 atoms): 158 s on 4 vCPUs (AMD EPYC)."]}